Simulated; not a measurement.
{"material": "C2/m Hf₂Te(001) on P-3m1 BaMg₂P₂(0001)", "family": "metals on semiconductors and insulators", "design": {"substrate": "BaMg2P2", "film": "Hf2Te", "fit": 1}, "method": "One abrupt interface between two stoichiometric slabs in vacuum, at 0 K, with the film strained to the substrate. Indices are on the axes of each space group's standard setting. Each crystal was relaxed beforehand in r²SCAN+rVV10 in VASP. The learned potential PET-MAD ranked its faces and endings, and with D3 chose the arrangement, and but for magnetic metals and some other magnets set the film's thinning and inner displacements and each slab's far face, which DFT holds as they are. r²SCAN+rVV10 in our DFT code (PAW, 480 eV, dipole correction) relaxed up to 6 Å on each side of the interface, and the same atoms of each slab alone, for up to three pairs of endings. The values are those of the pair with the highest work of separation less the cost of its two cuts, which is the potential's less what the bare slabs gain in DFT. Band edges are those of the unstrained bulk crystals in HSE06, plus any spin–orbit shift from r²SCAN in VASP, lined up by the atoms' potentials in each slab's middle, and followed to the interface along any field there.", "check_against_measurements": {"summary": "The barriers were compared with published measurements on 249 pairs, whatever face was measured and with a pair's two barriers related by its measured gap, and were 0.45 eV off for electrons and 0.53 for holes (root mean square), with the largest misses on wide gaps. Their differences between two substrates under one metal beat predicting none, though for electrons only narrowly without the gaps of over 5 eV, but those between two metals on one substrate didn't: they were 0.44 eV off against 0.38, though 70% of those measured at 0.2 eV or more had the right sign. The works were compared with those of 62 pairs, mostly from liquid drops on ceramics or glass and then raised by 28% (the median by which the solid metals' calculated surface energies exceed their liquids' measured surface tensions), and were 0.76 J/m² too high on average, most of all on nitrides, SiC and diamond, and their differences were worse than predicting none (1.04 against 0.54 J/m²). The dipole is unchecked. Where two metals' barriers were calculated to differ by 0.65 eV or more, the measured difference was typically a third of that, so a ranking of metals is the calculation's, and may not hold in real contacts. The 25 electron barriers that were calculated at 0.6 eV or less, with 1.5 eV or more for holes, were 0.5 eV too low on average. About a fifth of the library was added after this comparison: most of its magnets, ordered alloys and semimetals, every crystal of over 24 atoms, and those with Pr, Nd or a noble gas. Eleven electron barriers with those metals, seven of them Cr's, were then 0.77 eV off, or 0.43 without Cr on BN, which was 2.2 eV too low. Three more were stopped unfinished.", "properties": {"electron barrier": {"bar": "missed, with an error in a change of substrate of 0.63 eV, against a bar of 0.40 and 1.31 for predicting no change", "least_change_taken_as_resolved": "0.65 eV"}, "hole barrier": {"bar": "missed, with an error in a change of substrate of 0.80 eV, against a bar of 0.40 and 1.71 for predicting no change", "least_change_taken_as_resolved": "0.8 eV"}}, "failed": {"a barrier's change between two metals on one substrate": "an error of 0.44 eV, against a bar of 0.40 and 0.38 for predicting no change", "work of separation": "an error in a change of 1.04 J/m², against a bar of 0.45 and 0.54 for predicting no change"}}, "known_limit": "Against measurements of liquid metals on crystals with a gap, this method's works of separation did worse than predicting no change. They are those of ideal, clean faces, and can be many times the measured ones, above all on diamond, SiC and nitrides.", "warnings": ["Nothing tests how far the two crystals would react in time, or whether this interface could be grown. Other faces, endings or oxygen contents can give very different values."], "substrate": {"formula": "BaMg2P2", "space_group": "P-3m1", "lattice_lengths_A": [4.35, 4.35, 7.578], "face": "(0001)", "cells_in_the_ending": 1, "outer_planes_before_relaxing": "Mg, P at 0.8 Å, Ba at 2.9 Å", "on_the_relaxed_bare_face": "each element's outermost atom lies at a depth of 0.0 Å for Mg, 0.6 Å for P and 2.7 Å for Ba", "hse06_gap_eV": 1.76, "r2scan_rvv10_gap_without_spin_orbit_coupling_eV": 1.44, "spin_orbit_coupling_included": true, "bare_ionisation_energy_eV": 4.38, "bare_electron_affinity_eV": 2.63}, "film": {"formula": "Hf2Te", "space_group": "C2/m", "lattice_lengths_A": [15.157, 3.735, 10.036], "face": "(001)", "cells_in_the_ending": 1, "outer_planes_before_relaxing": "HfTe, Te at 0.7 Å, Hf at 2.2 Å, Hf at 2.6 Å", "on_the_relaxed_bare_face": "each element's outermost atom lies at a depth of 0.0 Å for Te and 0.3 Å for Hf", "note": "The lattice lengths are the unstrained crystal's, and the bare levels the strained film's.", "bare_work_function_eV": 3.45}, "fit": "4 cells of Hf₂Te(001) on 7 of BaMg₂P₂(0001), with [010] along [1-100], in 114.7 Å² and 201 atoms; the film is strained by +0.9% and +0.4% in the plane and −0.4% along its normal", "values": {"electron_barrier_eV": 0.4, "hole_barrier_eV": 1.35, "work_of_separation_J_per_m2": 0.77, "shortest_distance_across_A": 2.64, "interface_dipole_eV": 0.42}, "standard_errors": {}, "definitions": {"electron_barrier_eV": "The substrate's conduction edge less the Fermi level.", "hole_barrier_eV": "The Fermi level less the substrate's valence edge.", "work_of_separation_J_per_m2": "The energy to part the interface into two relaxed slabs, with the film still strained.", "shortest_distance_across_A": "The shortest distance between an atom of the substrate and one of the film.", "interface_dipole_eV": "How far joining raises the film's levels against the substrate's, from where a common vacuum level puts them."}, "search": ["the learned potential PET-MAD, with D3's dispersion, relaxed 32 placings, and has a work of separation of 0.82 J/m² for this one", "BaMg₂P₂ ends, before relaxing and in one cell of its face, in Mg, P at 0.8 Å, Ba at 2.9 Å", "Hf₂Te ends, before relaxing and in one cell of its face, in HfTe, Te at 0.7 Å, Hf at 2.2 Å, Hf at 2.6 Å"], "other_endings": [], "bonding": "shortest distance across 2.64 Å (Hf–P, the film's atom first); contacts within 1.17 times their covalent radii and 0.7 Å of both atoms' shortest: Hf–P 2.6 per nm² at 2.64–3.06 Å, Te–Mg 5.2 per nm² at 2.81–3.26 Å, Hf–Mg 5.2 per nm² at 3.03–3.44 Å", "structure": {"cell_A": [[0.0, 7.534, 0.0], [-15.225, -3.767, 0.0], [0.0, 0.0, 53.76]], "symbols": "Mg P Ba P Mg Mg P Ba P Mg Mg P Ba P Mg Mg P Ba P Mg Mg P Ba P Mg Mg P Ba P Mg Mg P Ba P Mg Mg P Ba P Mg Mg P Ba P Mg Mg P Ba P Mg Mg P Ba P Mg Mg P Ba P Mg Mg P Ba P Mg Mg P Ba P Mg Mg P Ba P Mg Mg P Ba P Mg Mg P Ba P Mg Mg P Ba P Mg Mg P Ba P Mg Mg P Ba P Mg Mg P Ba P Mg Hf Te Te Hf Hf Hf Hf Hf Hf Te Te Hf Hf Te Te Hf Hf Hf Hf Hf Hf Te Te Hf Hf Te Te Hf Hf Hf Hf Hf Hf Te Te Hf Hf Te Te Hf Hf Hf Hf Hf Hf Te Te Hf Hf Te Te Hf Hf Hf Hf Hf Hf Te Te Hf Hf Te Te Hf Hf Hf Hf Hf Hf Te Te Hf Hf Te Te Hf Hf Hf Hf Hf Hf Te Te Hf Hf Te Te Hf Hf Hf Hf Hf Hf Te Te Hf", "substrate_atoms": 105, "positions_from_the_learned_potential_A": [[-10.88, 1.26, 6.58], [-13.05, 2.51, 7.14], [-13.05, 0.0, 9.32], [-10.88, 1.26, 11.4], [-13.05, 2.51, 12.16], [-10.88, 1.26, 14.02], [-13.05, 2.51, 14.78], [-13.05, -0.0, 16.88], [-10.88, 1.26, 18.98], [-13.05, 2.51, 19.74], [-10.88, 1.26, 21.6], [-13.05, 2.51, 22.35], [-13.06, -0.05, 24.43], [-11.02, 1.0, 26.9], [-13.25, 2.24, 27.33], [-6.53, 1.26, 6.58], [-8.7, 2.51, 7.14], [-8.7, 0.0, 9.32], [-6.52, 1.26, 11.4], [-8.7, 2.51, 12.16], [-6.52, 1.26, 14.02], [-8.7, 2.51, 14.78], [-8.7, -0.0, 16.88], [-6.52, 1.26, 18.98], [-8.7, 2.51, 19.74], [-6.52, 1.26, 21.6], [-8.7, 2.51, 22.35], [-8.7, -0.0, 24.4], [-6.52, 1.34, 26.49], [-8.64, 2.54, 27.19], [-8.71, 5.02, 6.58], [-10.88, -1.26, 7.14], [-10.87, 3.77, 9.32], [-8.7, 5.02, 11.4], [-10.88, -1.26, 12.16], [-8.7, 5.02, 14.02], [-10.88, -1.26, 14.78], [-10.88, 3.77, 16.88], [-8.7, 5.02, 18.98], [-10.88, -1.26, 19.74], [-8.7, 5.02, 21.6], [-10.88, -1.26, 22.35], [-10.89, 3.69, 24.43], [-8.62, 4.98, 26.31], [-10.73, -1.5, 27.14], [-2.18, 1.26, 6.58], [-4.35, 2.51, 7.14], [-4.35, 0.0, 9.32], [-2.17, 1.26, 11.4], [-4.35, 2.51, 12.16], [-2.17, 1.26, 14.02], [-4.35, 2.51, 14.78], [-4.35, -0.0, 16.88], [-2.17, 1.26, 18.98], [-4.35, 2.51, 19.74], [-2.17, 1.26, 21.6], [-4.35, 2.51, 22.35], [-4.36, 0.03, 24.43], [-2.19, 1.36, 26.39], [-4.36, 2.65, 27.12], [-4.36, 5.02, 6.58], [-6.53, -1.26, 7.14], [-6.52, 3.77, 9.32], [-4.35, 5.02, 11.4], [-6.52, -1.26, 12.16], [-4.35, 5.02, 14.02], [-6.52, -1.26, 14.78], [-6.52, 3.77, 16.88], [-4.35, 5.02, 18.98], [-6.52, -1.26, 19.74], [-4.35, 5.02, 21.6], [-6.52, -1.26, 22.35], [-6.5, 3.78, 24.36], [-4.38, 5.26, 26.98], [-6.7, -1.09, 27.33], [-13.06, -2.51, 6.58], [-0.0, 2.51, 7.14], [-15.22, -3.76, 9.32], [-13.05, -2.51, 11.4], [-0.0, 2.51, 12.16], [-13.05, -2.51, 14.02], [-0.0, 2.51, 14.78], [0.0, 0.0, 16.88], [-13.05, -2.51, 18.98], [-0.0, 2.51, 19.74], [-13.05, -2.51, 21.6], [-0.0, 2.51, 22.35], [-15.21, -3.75, 24.44], [-12.94, -2.77, 27.09], [-0.1, 2.55, 27.4], [-0.01, 5.02, 6.58], [-2.18, 6.28, 7.14], [-2.17, 3.77, 9.32], [-0.0, 5.02, 11.4], [-2.17, 6.28, 12.16], [-0.0, 5.02, 14.02], [-2.17, 6.28, 14.78], [-2.17, 3.77, 16.88], [-0.0, 5.02, 18.98], [-2.17, 6.28, 19.74], [-0.0, 5.02, 21.6], [-2.17, 6.28, 22.35], [-2.17, 3.8, 24.35], [-0.07, 4.97, 26.4], [-2.04, 6.42, 27.17], [-3.25, 0.18, 46.78], [-5.36, 5.83, 47.18], [-1.08, 5.82, 46.52], [-6.11, 0.19, 44.98], [-3.63, 5.83, 44.53], [-1.17, 0.17, 44.2], [-6.24, 5.87, 42.63], [-3.77, 0.19, 42.25], [-1.27, 5.79, 41.85], [-6.28, 0.19, 40.37], [-1.97, 0.18, 39.72], [-4.17, 5.84, 39.7], [-3.22, 0.14, 37.12], [-5.42, 5.8, 37.1], [-1.12, 5.79, 36.45], [-6.13, 0.2, 34.98], [-3.63, 5.8, 34.57], [-1.16, 0.12, 34.19], [-6.23, 5.78, 32.63], [-3.76, 0.05, 32.26], [-1.23, 5.73, 31.9], [-6.27, 0.03, 30.28], [-1.97, 0.01, 29.79], [-4.16, 5.61, 29.59], [-3.25, 3.94, 46.78], [-5.36, 2.06, 47.18], [-1.08, 2.06, 46.52], [-6.11, 3.96, 44.98], [-3.63, 2.07, 44.53], [-1.17, 3.94, 44.2], [-6.24, 2.1, 42.63], [-3.77, 3.96, 42.25], [-1.27, 2.02, 41.85], [-6.28, 3.95, 40.37], [-1.97, 3.95, 39.72], [-4.17, 2.07, 39.7], [-3.22, 3.91, 37.12], [-5.42, 2.03, 37.1], [-1.12, 2.02, 36.45], [-6.13, 3.97, 34.98], [-3.63, 2.03, 34.57], [-1.16, 3.88, 34.19], [-6.2, 2.0, 32.61], [-3.75, 3.93, 32.25], [-1.28, 2.01, 31.89], [-6.27, 3.85, 30.34], [-1.95, 3.84, 29.71], [-4.1, 1.91, 30.08], [-10.86, -1.71, 46.78], [-12.97, 3.95, 47.18], [-8.7, 3.94, 46.52], [-13.72, -1.69, 44.98], [-11.24, 3.95, 44.53], [-8.78, -1.71, 44.2], [-13.85, 3.99, 42.63], [-11.38, -1.69, 42.25], [-8.89, 3.9, 41.85], [-13.89, -1.7, 40.37], [-9.59, -1.7, 39.72], [-11.78, 3.95, 39.7], [-10.84, -1.74, 37.12], [-13.03, 3.92, 37.1], [-8.73, 3.91, 36.45], [-13.74, -1.69, 34.98], [-11.24, 3.92, 34.57], [-8.78, -1.77, 34.19], [-13.81, 3.97, 32.6], [-11.38, -1.68, 32.21], [-8.85, 3.96, 31.92], [-13.87, -1.59, 30.35], [-9.6, -1.69, 29.77], [-11.86, 4.06, 29.6], [-10.86, 2.06, 46.78], [-12.97, 0.18, 47.18], [-8.7, 0.17, 46.52], [-13.72, 2.08, 44.98], [-11.24, 0.18, 44.53], [-8.78, 2.05, 44.2], [-13.85, 0.22, 42.63], [-11.38, 2.08, 42.25], [-8.89, 0.13, 41.85], [-13.89, 2.07, 40.37], [-9.59, 2.06, 39.72], [-11.78, 0.19, 39.7], [-10.84, 2.03, 37.12], [-13.03, 0.15, 37.1], [-8.73, 0.14, 36.45], [-13.74, 2.08, 34.98], [-11.24, 0.15, 34.57], [-8.78, 2.0, 34.19], [-13.8, 0.22, 32.64], [-11.37, 2.09, 32.2], [-8.88, 0.17, 31.88], [-13.86, 2.09, 30.31], [-9.53, 2.19, 29.82], [-11.66, 0.32, 29.61]], "relaxed_positions_A": [[-10.88, 1.26, 6.58], [-13.05, 2.51, 7.14], [-13.05, 0.0, 9.32], [-10.88, 1.26, 11.4], [-13.05, 2.51, 12.16], [-10.88, 1.26, 14.02], [-13.05, 2.51, 14.78], [-13.05, 0.0, 16.88], [-10.88, 1.26, 18.98], [-13.05, 2.51, 19.74], [-10.88, 1.26, 21.6], [-13.05, 2.51, 22.35], [-13.07, -0.07, 24.48], [-10.99, 1.03, 26.8], [-13.2, 2.27, 27.33], [-6.53, 1.26, 6.58], [-8.7, 2.51, 7.14], [-8.7, 0.0, 9.32], [-6.52, 1.26, 11.4], [-8.7, 2.51, 12.16], [-6.52, 1.26, 14.02], [-8.7, 2.51, 14.78], [-8.7, 0.0, 16.88], [-6.52, 1.26, 18.98], [-8.7, 2.51, 19.74], [-6.52, 1.26, 21.6], [-8.7, 2.51, 22.35], [-8.7, 0.0, 24.45], [-6.52, 1.33, 26.49], [-8.65, 2.53, 27.22], [-8.71, 5.02, 6.58], [-10.88, -1.26, 7.14], [-10.87, 3.77, 9.32], [-8.7, 5.02, 11.4], [-10.88, -1.26, 12.16], [-8.7, 5.02, 14.02], [-10.88, -1.26, 14.78], [-10.88, 3.77, 16.88], [-8.7, 5.02, 18.98], [-10.88, -1.26, 19.74], [-8.7, 5.02, 21.6], [-10.88, -1.26, 22.35], [-10.89, 3.68, 24.48], [-8.63, 4.97, 26.31], [-10.73, -1.46, 27.16], [-2.18, 1.26, 6.58], [-4.35, 2.51, 7.14], [-4.35, 0.0, 9.32], [-2.17, 1.26, 11.4], [-4.35, 2.51, 12.16], [-2.17, 1.26, 14.02], [-4.35, 2.51, 14.78], [-4.35, 0.0, 16.88], [-2.17, 1.26, 18.98], [-4.35, 2.51, 19.74], [-2.17, 1.26, 21.6], [-4.35, 2.51, 22.35], [-4.36, 0.03, 24.48], [-2.17, 1.37, 26.4], [-4.35, 2.66, 27.18], [-4.36, 5.02, 6.58], [-6.53, -1.26, 7.14], [-6.52, 3.77, 9.32], [-4.35, 5.02, 11.4], [-6.52, -1.26, 12.16], [-4.35, 5.02, 14.02], [-6.52, -1.26, 14.78], [-6.52, 3.77, 16.88], [-4.35, 5.02, 18.98], [-6.52, -1.26, 19.74], [-4.35, 5.02, 21.6], [-6.52, -1.26, 22.35], [-6.49, 3.79, 24.41], [-4.38, 5.26, 26.92], [-6.71, -1.11, 27.36], [-13.06, -2.51, 6.58], [-0.0, 2.51, 7.14], [-15.22, -3.76, 9.32], [-13.05, -2.51, 11.4], [0.0, 2.51, 12.16], [-13.05, -2.51, 14.02], [0.0, 2.51, 14.78], [0.0, 0.0, 16.88], [-13.05, -2.51, 18.98], [0.0, 2.51, 19.74], [-13.05, -2.51, 21.6], [0.0, 2.51, 22.35], [-15.19, -3.75, 24.48], [-12.95, -2.75, 27.04], [-0.07, 2.54, 27.42], [-0.01, 5.02, 6.58], [-2.18, 6.28, 7.14], [-2.17, 3.77, 9.32], [0.0, 5.02, 11.4], [-2.17, 6.28, 12.16], [0.0, 5.02, 14.02], [-2.17, 6.28, 14.78], [-2.17, 3.77, 16.88], [0.0, 5.02, 18.98], [-2.17, 6.28, 19.74], [0.0, 5.02, 21.6], [-2.17, 6.28, 22.35], [-2.17, 3.8, 24.4], [-0.04, 4.97, 26.41], [-2.03, 6.42, 27.22], [-3.2, 0.2, 46.84], [-5.31, 5.85, 47.23], [-1.03, 5.84, 46.58], [-6.06, 0.21, 45.03], [-3.57, 5.85, 44.59], [-1.11, 0.19, 44.26], [-6.19, 5.89, 42.68], [-3.72, 0.21, 42.31], [-1.22, 5.81, 41.9], [-6.22, 0.21, 40.43], [-1.92, 0.2, 39.78], [-4.12, 5.86, 39.75], [-3.17, 0.17, 37.18], [-5.37, 5.82, 37.15], [-1.07, 5.81, 36.51], [-6.08, 0.22, 35.03], [-3.58, 5.82, 34.62], [-1.11, 0.14, 34.25], [-6.19, 5.8, 32.67], [-3.8, 0.08, 32.29], [-1.28, 5.76, 31.96], [-6.22, 0.04, 30.33], [-2.06, 0.01, 29.83], [-4.2, 5.46, 29.54], [-3.2, 3.97, 46.84], [-5.31, 2.09, 47.23], [-1.03, 2.08, 46.58], [-6.06, 3.98, 45.03], [-3.57, 2.09, 44.59], [-1.11, 3.96, 44.26], [-6.19, 2.12, 42.68], [-3.72, 3.98, 42.31], [-1.22, 2.04, 41.9], [-6.22, 3.97, 40.43], [-1.92, 3.97, 39.78], [-4.12, 2.09, 39.75], [-3.17, 3.93, 37.18], [-5.37, 2.06, 37.15], [-1.07, 2.05, 36.51], [-6.08, 3.99, 35.03], [-3.58, 2.05, 34.62], [-1.11, 3.9, 34.25], [-6.18, 2.01, 32.66], [-3.77, 3.95, 32.3], [-1.29, 2.01, 31.94], [-6.34, 3.88, 30.44], [-1.88, 3.87, 29.78], [-4.12, 2.03, 30.13], [-10.81, -1.69, 46.84], [-12.92, 3.97, 47.23], [-8.64, 3.96, 46.58], [-13.67, -1.67, 45.03], [-11.19, 3.97, 44.59], [-8.73, -1.69, 44.26], [-13.8, 4.01, 42.68], [-11.33, -1.67, 42.31], [-8.83, 3.92, 41.9], [-13.84, -1.68, 40.43], [-9.53, -1.68, 39.78], [-11.73, 3.97, 39.75], [-10.78, -1.72, 37.18], [-12.98, 3.94, 37.15], [-8.68, 3.93, 36.51], [-13.69, -1.66, 35.03], [-11.19, 3.94, 34.62], [-8.72, -1.75, 34.25], [-13.78, 4.0, 32.65], [-11.39, -1.66, 32.23], [-8.91, 3.99, 31.99], [-13.88, -1.59, 30.4], [-9.6, -1.67, 29.79], [-11.86, 4.02, 29.67], [-10.81, 2.08, 46.84], [-12.92, 0.2, 47.23], [-8.64, 0.19, 46.58], [-13.67, 2.1, 45.03], [-11.19, 0.2, 44.59], [-8.73, 2.07, 44.26], [-13.8, 0.24, 42.68], [-11.33, 2.1, 42.31], [-8.83, 0.16, 41.9], [-13.84, 2.09, 40.43], [-9.53, 2.08, 39.78], [-11.73, 0.21, 39.75], [-10.78, 2.05, 37.18], [-12.98, 0.17, 37.15], [-8.68, 0.16, 36.51], [-13.69, 2.1, 35.03], [-11.19, 0.17, 34.62], [-8.72, 2.02, 34.25], [-13.78, 0.23, 32.68], [-11.43, 2.1, 32.23], [-8.91, 0.18, 31.94], [-13.92, 2.12, 30.39], [-9.52, 2.2, 29.87], [-11.72, 0.39, 29.71]], "largest_force_eV_per_A": 0.067}, "run_times": ["structure search with the learned potential PET-MAD and D3 (201 atoms): 146 s on 16 vCPUs (Intel Xeon).", "r²SCAN+rVV10 potentials and edges of a bulk crystal in our DFT code (5 atoms): 4 s on 16 vCPUs (AMD EPYC).", "HSE06 band edges of a bulk crystal in our DFT code (5 atoms): 8 s on 16 vCPUs (AMD EPYC).", "r²SCAN+rVV10 relaxation of a slab in our DFT code, 3 runs (96 to 201 atoms): 146 to 2,526 s each on 16 vCPUs (Intel Xeon).", "r²SCAN+rVV10 single point of a slab in our DFT code, 3 runs (96 to 201 atoms): 125 to 1,719 s each on 16 vCPUs (Intel Xeon)."]}